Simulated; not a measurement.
{"material": "Cmcm ZrSi₂(010) on F-43m ErAuSn(110)", "family": "metals on semiconductors and insulators", "design": {"substrate": "ErAuSn", "film": "ZrSi2", "fit": 1}, "method": "One abrupt interface between two stoichiometric slabs in vacuum, at 0 K, with the film strained to the substrate. Indices are on the axes of each space group's standard setting. Each crystal was relaxed beforehand in r²SCAN+rVV10 in VASP. The learned potential PET-MAD ranked its faces and endings, and with D3 chose the arrangement, and but for magnetic metals and some other magnets set the film's thinning and inner displacements and each slab's far face, which DFT holds as they are. r²SCAN+rVV10 in our DFT code (PAW, 480 eV, dipole correction) relaxed up to 6 Å on each side of the interface, and the same atoms of each slab alone, for up to three pairs of endings. The values are those of the pair with the highest work of separation less the cost of its two cuts, which is the potential's less what the bare slabs gain in DFT. Band edges are those of the unstrained bulk crystals in HSE06, plus any spin–orbit shift from r²SCAN in VASP, lined up by the atoms' potentials in each slab's middle, and followed to the interface along any field there.", "check_against_measurements": {"summary": "The barriers were compared with published measurements on 249 pairs, whatever face was measured and with a pair's two barriers related by its measured gap, and were 0.45 eV off for electrons and 0.53 for holes (root mean square), with the largest misses on wide gaps. Their differences between two substrates under one metal beat predicting none, though for electrons only narrowly without the gaps of over 5 eV, but those between two metals on one substrate didn't: they were 0.44 eV off against 0.38, though 70% of those measured at 0.2 eV or more had the right sign. The works were compared with those of 62 pairs, mostly from liquid drops on ceramics or glass and then raised by 28% (the median by which the solid metals' calculated surface energies exceed their liquids' measured surface tensions), and were 0.76 J/m² too high on average, most of all on nitrides, SiC and diamond, and their differences were worse than predicting none (1.04 against 0.54 J/m²). The dipole is unchecked. Where two metals' barriers were calculated to differ by 0.65 eV or more, the measured difference was typically a third of that, so a ranking of metals is the calculation's, and may not hold in real contacts. The 25 electron barriers that were calculated at 0.6 eV or less, with 1.5 eV or more for holes, were 0.5 eV too low on average. About a fifth of the library was added after this comparison: most of its magnets, ordered alloys and semimetals, every crystal of over 24 atoms, and those with Pr, Nd or a noble gas. Eleven electron barriers with those metals, seven of them Cr's, were then 0.77 eV off, or 0.43 without Cr on BN, which was 2.2 eV too low. Three more were stopped unfinished.", "properties": {"electron barrier": {"bar": "missed, with an error in a change of substrate of 0.63 eV, against a bar of 0.40 and 1.31 for predicting no change", "least_change_taken_as_resolved": "0.65 eV"}, "hole barrier": {"bar": "missed, with an error in a change of substrate of 0.80 eV, against a bar of 0.40 and 1.71 for predicting no change", "least_change_taken_as_resolved": "0.8 eV"}}, "failed": {"a barrier's change between two metals on one substrate": "an error of 0.44 eV, against a bar of 0.40 and 0.38 for predicting no change", "work of separation": "an error in a change of 1.04 J/m², against a bar of 0.45 and 0.54 for predicting no change"}}, "known_limit": "Against measurements of liquid metals on crystals with a gap, this method's works of separation did worse than predicting no change. They are those of ideal, clean faces, and can be many times the measured ones, above all on diamond, SiC and nitrides. Where our DFT code holds a lanthanide's 4f shell in the core, it uses pslibrary's PAW files with an added f projector. That projector was set by agreement with VASP, so a repeat in VASP isn't wholly independent.", "warnings": ["The 4f electrons of Er are held in the core, as for a trivalent atom, by pslibrary's PAW files with an added f projector that was set by agreement with VASP.", "Nothing tests how far the two crystals would react in time, or whether this interface could be grown. Other faces, endings or oxygen contents can give very different values."], "caution": "Some of these results are doubtful; see the notes after them.", "substrate": {"formula": "ErAuSn", "space_group": "F-43m", "lattice_lengths_A": [6.618, 6.618, 6.618], "face": "(110)", "cells_in_the_ending": 1, "outer_planes_before_relaxing": "ErAuSn, ErAuSn at 2.3 Å", "on_the_relaxed_bare_face": "each element's outermost atom lies at a depth of 0.0 Å for Sn, 0.3 Å for Er and 0.3 Å for Au", "hse06_gap_eV": 0.03, "r2scan_rvv10_gap_without_spin_orbit_coupling_eV": 0.1, "spin_orbit_coupling_included": true, "bare_ionisation_energy_eV": 3.97, "bare_electron_affinity_eV": 3.95}, "film": {"formula": "ZrSi2", "space_group": "Cmcm", "lattice_lengths_A": [3.682, 14.811, 3.664], "face": "(010)", "cells_in_the_ending": 1, "outer_planes_before_relaxing": "Si₂, Zr at 2.1 Å, Si at 2.9 Å", "on_the_relaxed_bare_face": "each element's outermost atom lies at a depth of 0.0 Å for Si and 2.3 Å for Zr", "note": "The lattice lengths are the unstrained crystal's, and the bare levels the strained film's.", "bare_work_function_eV": 5.46}, "fit": "9 cells of ZrSi₂(010) on 4 of ErAuSn(110), with [10-3] along [1-1-1], in 123.9 Å² and 228 atoms; the film is strained by +3.8% and −1.7% in the plane and −0.7% along its normal", "values": {"electron_barrier_eV": 0.05, "hole_barrier_eV": -0.02, "work_of_separation_J_per_m2": 2.52, "shortest_distance_across_A": 2.47, "interface_dipole_eV": 1.47}, "standard_errors": {"work_of_separation_J_per_m2": 0.05, "electron_barrier_eV": 0.21, "hole_barrier_eV": 0.21, "interface_dipole_eV": 1.05, "shortest_distance_across_A": 0.17}, "definitions": {"electron_barrier_eV": "The substrate's conduction edge less the Fermi level.", "hole_barrier_eV": "The Fermi level less the substrate's valence edge.", "work_of_separation_J_per_m2": "The energy to part the interface into two relaxed slabs, with the film still strained.", "shortest_distance_across_A": "The shortest distance between an atom of the substrate and one of the film.", "interface_dipole_eV": "How far joining raises the film's levels against the substrate's, from where a common vacuum level puts them.", "standard_errors": "Rough allowances for tied endings, a field in a slab, charge in r²SCAN's bands or a semimetal's gap on the k-mesh. They aren't statistical, and leave out the method's own error."}, "search": ["the learned potential PET-MAD, with D3's dispersion, relaxed 30 placings of 3 pairs of endings, and has a work of separation of 2.31 J/m² for this one", "ErAuSn ends, before relaxing and in one cell of its face, in ErAuSn, ErAuSn at 2.3 Å", "ZrSi₂ ends, before relaxing and in one cell of its face, in Si₂, Zr at 2.1 Å, Si at 2.9 Å", "the potential has no spin, and was given Y in place of Er"], "other_endings": ["in the same DFT with ZrSi₂ ending in Zr, Si at 0.8 Å, Si at 2.3 Å, which ranks 0.11 J/m² behind: electron barrier 0.15 eV, hole barrier −0.12 eV, dipole −0.60 eV and work of separation 2.42 J/m², with a bare work function of 3.50 eV for ZrSi₂ and Zr–Sn nearest across (its joined cell's furthest atom, of Au, moved 0.32 Å; less sure, for charge in r²SCAN's own bands, a negative barrier and states deep in a bare slab's gap)", "in the same DFT with ZrSi₂ ending in Si, Zr at 0.8 Å, Si₂ at 2.9 Å, which ranks 0.27 J/m² behind: electron barrier 0.07 eV, hole barrier −0.04 eV, dipole +0.24 eV and work of separation 2.13 J/m², with a bare work function of 4.25 eV for ZrSi₂ and Si–Au nearest across (its joined cell's furthest atom, of Si, moved 0.84 Å; less sure, for charge in r²SCAN's own bands, a negative barrier and states deep in a bare slab's gap)", "another pair of endings ties with the first, in this ranking or in the potential's alone, so its values could have come first"], "bonding": "shortest distance across 2.47 Å (Si–Au, the film's atom first); contacts within 1.17 times their covalent radii and 0.7 Å of both atoms' shortest: Si–Au 5.7 per nm² at 2.47–2.88 Å, Si–Sn 3.2 per nm² at 2.63–2.90 Å, Si–Er 11.3 per nm² at 2.71–3.37 Å", "structure": {"cell_A": [[9.359, 6.618, 0.0], [-9.359, 6.618, 0.0], [0.0, 0.0, 50.4]], "symbols": "Er Au Sn Er Au Sn Er Au Sn Er Au Sn Er Au Sn Er Au Sn Er Au Sn Er Au Sn Er Au Sn Er Au Sn Er Au Sn Er Au Sn Er Au Sn Er Au Sn Er Au Sn Er Au Sn Er Au Sn Er Au Sn Er Au Sn Er Au Sn Er Au Sn Er Au Sn Er Au Sn Er Au Sn Er Au Sn Er Au Sn Er Au Sn Er Au Sn Er Au Sn Er Au Sn Er Au Sn Er Au Sn Er Au Sn Er Au Sn Er Au Sn Er Au Sn Er Au Sn Er Au Sn Er Au Sn Er Au Sn Zr Si Si Zr Si Si Zr Si Si Zr Si Si Zr Si Si Zr Si Si Zr Si Si Zr Si Si Zr Si Si Zr Si Si Zr Si Si Zr Si Si Zr Si Si Zr Si Si Zr Si Si Zr Si Si Zr Si Si Zr Si Si Zr Si Si Zr Si Si Zr Si Si Zr Si Si Zr Si Si Zr Si Si Zr Si Si Zr Si Si Zr Si Si Zr Si Si Zr Si Si Zr Si Si Zr Si Si Zr Si Si Zr Si Si Zr Si Si Zr Si Si Zr Si Si", "substrate_atoms": 120, "positions_from_the_learned_potential_A": [[-2.34, 9.95, 7.33], [-4.68, 8.14, 7.3], [-2.34, 6.57, 7.12], [-4.68, 6.65, 9.65], [7.02, 4.99, 9.69], [4.68, 3.33, 9.66], [-2.34, 9.93, 12.05], [-4.68, 8.27, 12.05], [-2.34, 6.62, 12.05], [-4.68, 6.62, 14.39], [7.02, 4.96, 14.39], [-4.68, 9.93, 14.39], [-2.34, 9.93, 16.73], [-4.68, 8.27, 16.73], [-2.34, 6.62, 16.73], [-4.68, 6.62, 19.07], [7.02, 4.96, 19.07], [4.68, 3.31, 19.07], [-2.34, 9.93, 21.41], [-4.68, 8.27, 21.41], [-2.34, 6.62, 21.41], [-4.68, 6.62, 23.75], [-2.34, 11.58, 23.75], [-4.68, 9.93, 23.75], [-2.35, 10.03, 26.19], [-4.66, 8.26, 26.08], [-2.32, 6.62, 26.14], [-4.66, 6.68, 28.5], [-2.38, 11.21, 29.1], [-4.75, 9.86, 28.41], [2.34, 3.33, 7.33], [-0.0, 1.53, 7.3], [-7.02, 6.57, 7.12], [0.0, 0.03, 9.65], [2.34, 4.99, 9.69], [-0.0, 3.33, 9.66], [2.34, 3.31, 12.05], [-0.0, 1.65, 12.05], [-7.02, 6.62, 12.05], [0.0, 0.0, 14.39], [2.34, 4.96, 14.39], [0.0, 3.31, 14.39], [2.34, 3.31, 16.73], [0.0, 1.65, 16.73], [-7.02, 6.62, 16.73], [0.0, 0.0, 19.07], [2.34, 4.96, 19.07], [0.0, 3.31, 19.07], [2.34, 3.31, 21.41], [0.0, 1.65, 21.41], [-7.02, 6.62, 21.41], [0.0, 0.0, 23.75], [2.34, 4.96, 23.75], [-0.0, 3.31, 23.75], [2.34, 3.3, 26.06], [-0.01, 1.63, 26.07], [-7.03, 6.59, 26.18], [-0.09, 0.1, 28.54], [2.34, 4.82, 28.55], [0.06, 3.24, 28.43], [2.34, 9.95, 7.33], [-0.0, 8.14, 7.3], [2.34, 6.57, 7.12], [0.0, 6.65, 9.65], [-7.02, 4.99, 9.69], [-0.0, 9.95, 9.66], [2.34, 9.93, 12.05], [-0.0, 8.27, 12.05], [2.34, 6.62, 12.05], [0.0, 6.62, 14.39], [-7.02, 4.96, 14.39], [0.0, 9.93, 14.39], [2.34, 9.93, 16.73], [-0.0, 8.27, 16.73], [2.34, 6.62, 16.73], [0.0, 6.62, 19.07], [-7.02, 4.96, 19.07], [0.0, 9.93, 19.07], [2.34, 9.93, 21.41], [0.0, 8.27, 21.41], [2.34, 6.62, 21.41], [-0.0, 6.62, 23.75], [2.34, 11.58, 23.75], [-0.0, 9.93, 23.75], [2.36, 9.96, 26.15], [-0.02, 8.28, 26.1], [2.34, 6.61, 26.15], [0.07, 6.65, 28.52], [2.29, 11.47, 28.67], [-0.03, 9.98, 28.37], [-2.34, 3.33, 7.33], [4.68, 8.14, 7.3], [7.02, 6.57, 7.12], [4.68, 6.65, 9.65], [-2.34, 4.99, 9.69], [-4.68, 3.33, 9.66], [-2.34, 3.31, 12.05], [4.68, 8.27, 12.05], [7.02, 6.62, 12.05], [4.68, 6.62, 14.39], [-2.34, 4.96, 14.39], [4.68, 9.93, 14.39], [-2.34, 3.31, 16.73], [4.68, 8.27, 16.73], [7.02, 6.62, 16.73], [4.68, 6.62, 19.07], [-2.34, 4.96, 19.07], [-4.68, 3.31, 19.07], [-2.34, 3.31, 21.41], [4.68, 8.27, 21.41], [7.02, 6.62, 21.41], [4.68, 6.62, 23.75], [-2.34, 4.96, 23.75], [4.68, 9.93, 23.75], [-2.34, 3.34, 26.15], [4.68, 8.24, 26.12], [7.0, 6.61, 26.18], [4.63, 6.62, 28.58], [-2.25, 4.95, 28.61], [-4.64, 3.36, 28.47], [-0.84, 5.63, 43.28], [1.76, 6.0, 43.0], [0.72, 4.53, 41.29], [0.2, 7.1, 40.4], [1.76, 6.0, 38.31], [-0.84, 5.63, 38.28], [0.72, 4.53, 36.17], [0.2, 7.1, 35.4], [2.29, 3.41, 33.84], [1.82, 6.0, 33.14], [3.3, 5.04, 30.94], [0.77, 4.63, 30.93], [2.28, 3.42, 43.28], [4.88, 3.79, 43.0], [-5.52, 8.94, 41.29], [3.32, 4.89, 40.4], [4.88, 3.79, 38.31], [2.28, 3.42, 38.28], [-5.52, 8.94, 36.17], [3.32, 4.89, 35.4], [-3.97, 7.84, 33.84], [4.87, 3.76, 33.01], [-2.93, 9.2, 30.91], [-5.57, 8.9, 30.84], [-3.96, 7.84, 43.28], [-1.36, 8.2, 43.0], [-2.4, 6.73, 41.29], [-2.92, 9.3, 40.4], [-1.36, 8.2, 38.31], [-3.95, 7.83, 38.28], [-2.4, 6.73, 36.17], [-2.92, 9.3, 35.4], [-0.8, 5.61, 33.84], [-1.37, 8.18, 33.09], [0.27, 7.06, 31.22], [-2.47, 6.73, 30.81], [-2.92, 2.69, 43.28], [-0.32, 3.06, 43.0], [-1.36, 1.58, 41.29], [-1.88, 4.16, 40.4], [-0.32, 3.06, 38.31], [-2.92, 2.69, 38.28], [-1.36, 1.58, 36.17], [-1.88, 4.16, 35.4], [0.2, 0.48, 33.83], [-0.29, 3.05, 33.0], [1.2, 1.94, 30.79], [-1.43, 1.57, 30.89], [0.2, 0.48, 43.28], [-6.56, 7.47, 43.0], [-7.6, 6.0, 41.29], [1.24, 1.95, 40.4], [-6.56, 7.47, 38.31], [0.2, 0.48, 38.28], [-7.6, 6.0, 36.17], [1.24, 1.95, 35.4], [-6.04, 4.89, 33.84], [-6.59, 7.46, 33.09], [-4.98, 6.4, 31.21], [-7.65, 6.06, 30.86], [-6.04, 4.89, 43.28], [-3.44, 5.26, 43.0], [-4.48, 3.79, 41.29], [-5.0, 6.36, 40.4], [-3.44, 5.26, 38.31], [-6.03, 4.89, 38.28], [-4.48, 3.79, 36.17], [-5.0, 6.36, 35.4], [-2.89, 2.69, 33.83], [-3.39, 5.26, 33.12], [-1.94, 4.08, 30.97], [-4.53, 3.84, 31.06], [4.36, 6.37, 43.28], [6.96, 6.73, 43.0], [5.92, 5.26, 41.29], [5.4, 7.83, 40.4], [6.96, 6.73, 38.31], [4.36, 6.36, 38.28], [5.92, 5.26, 36.17], [5.4, 7.83, 35.4], [-1.89, 10.76, 33.84], [6.96, 6.73, 33.16], [-0.94, 12.3, 31.05], [5.77, 5.47, 31.05], [-1.88, 10.78, 43.28], [0.72, 11.15, 43.0], [-0.32, 9.67, 41.29], [-0.84, 12.24, 40.4], [0.72, 11.14, 38.31], [-1.88, 10.77, 38.28], [-0.32, 9.67, 36.17], [-0.84, 12.24, 35.4], [1.24, 8.58, 33.83], [0.7, 11.14, 33.03], [2.26, 10.03, 30.95], [-0.26, 9.5, 30.94], [1.24, 8.57, 43.28], [3.84, 8.94, 43.0], [2.8, 7.47, 41.29], [2.28, 10.04, 40.4], [3.84, 8.94, 38.31], [1.24, 8.57, 38.28], [2.8, 7.47, 36.17], [2.28, 10.04, 35.4], [4.39, 6.35, 33.84], [3.85, 8.95, 33.11], [5.45, 7.94, 31.01], [2.74, 7.57, 30.88]], "relaxed_positions_A": [[-2.34, 9.95, 7.33], [-4.68, 8.14, 7.3], [-2.34, 6.57, 7.12], [-4.68, 6.65, 9.65], [7.02, 4.99, 9.69], [4.68, 3.33, 9.66], [-2.34, 9.93, 12.05], [-4.68, 8.27, 12.05], [-2.34, 6.62, 12.05], [-4.68, 6.62, 14.39], [7.02, 4.96, 14.39], [-4.68, 9.93, 14.39], [-2.34, 9.93, 16.73], [-4.68, 8.27, 16.73], [-2.34, 6.62, 16.73], [-4.68, 6.62, 19.07], [7.02, 4.96, 19.07], [4.68, 3.31, 19.07], [-2.34, 9.93, 21.41], [-4.68, 8.27, 21.41], [-2.34, 6.62, 21.41], [-4.68, 6.62, 23.75], [-2.34, 11.58, 23.75], [-4.68, 9.93, 23.75], [-2.36, 10.01, 26.16], [-4.67, 8.28, 26.04], [-2.33, 6.62, 26.09], [-4.67, 6.73, 28.44], [-2.39, 11.28, 28.93], [-4.77, 9.9, 28.34], [2.34, 3.33, 7.33], [-0.0, 1.53, 7.3], [-7.02, 6.57, 7.12], [0.0, 0.03, 9.65], [2.34, 4.99, 9.69], [-0.0, 3.33, 9.66], [2.34, 3.31, 12.05], [0.0, 1.65, 12.05], [-7.02, 6.62, 12.05], [0.0, 0.0, 14.39], [2.34, 4.96, 14.39], [0.0, 3.31, 14.39], [2.34, 3.31, 16.73], [0.0, 1.65, 16.73], [-7.02, 6.62, 16.73], [0.0, 0.0, 19.07], [2.34, 4.96, 19.07], [0.0, 3.31, 19.07], [2.34, 3.31, 21.41], [0.0, 1.65, 21.41], [-7.02, 6.62, 21.41], [0.0, 0.0, 23.75], [2.34, 4.96, 23.75], [0.0, 3.31, 23.75], [2.32, 3.27, 26.01], [-0.04, 1.65, 26.03], [-7.04, 6.61, 26.13], [-0.06, 0.18, 28.53], [2.34, 4.9, 28.36], [0.05, 3.31, 28.34], [2.34, 9.95, 7.33], [-0.0, 8.14, 7.3], [2.34, 6.57, 7.12], [0.0, 6.65, 9.65], [-7.02, 4.99, 9.69], [-0.0, 9.95, 9.66], [2.34, 9.93, 12.05], [0.0, 8.27, 12.05], [2.34, 6.62, 12.05], [0.0, 6.62, 14.39], [-7.02, 4.96, 14.39], [0.0, 9.93, 14.39], [2.34, 9.93, 16.73], [0.0, 8.27, 16.73], [2.34, 6.62, 16.73], [0.0, 6.62, 19.07], [-7.02, 4.96, 19.07], [0.0, 9.93, 19.07], [2.34, 9.93, 21.41], [0.0, 8.27, 21.41], [2.34, 6.62, 21.41], [0.0, 6.62, 23.75], [2.34, 11.58, 23.75], [0.0, 9.93, 23.75], [2.34, 9.93, 26.1], [-0.02, 8.28, 26.07], [2.34, 6.63, 26.11], [0.03, 6.58, 28.41], [2.27, 11.58, 28.48], [-0.03, 10.01, 28.31], [-2.34, 3.33, 7.33], [4.68, 8.14, 7.3], [7.02, 6.57, 7.12], [4.68, 6.65, 9.65], [-2.34, 4.99, 9.69], [-4.68, 3.33, 9.66], [-2.34, 3.31, 12.05], [4.68, 8.27, 12.05], [7.02, 6.62, 12.05], [4.68, 6.62, 14.39], [-2.34, 4.96, 14.39], [4.68, 9.93, 14.39], [-2.34, 3.31, 16.73], [4.68, 8.27, 16.73], [7.02, 6.62, 16.73], [4.68, 6.62, 19.07], [-2.34, 4.96, 19.07], [-4.68, 3.31, 19.07], [-2.34, 3.31, 21.41], [4.68, 8.27, 21.41], [7.02, 6.62, 21.41], [4.68, 6.62, 23.75], [-2.34, 4.96, 23.75], [4.68, 9.93, 23.75], [-2.37, 3.33, 26.12], [4.67, 8.24, 26.11], [7.0, 6.61, 26.18], [4.6, 6.64, 28.57], [-2.3, 4.99, 28.49], [-4.71, 3.45, 28.39], [-0.81, 5.59, 43.23], [1.79, 5.96, 42.94], [0.76, 4.48, 41.24], [0.24, 7.06, 40.35], [1.8, 5.95, 38.26], [-0.8, 5.58, 38.23], [0.76, 4.48, 36.12], [0.24, 7.05, 35.35], [2.32, 3.37, 33.77], [1.84, 5.96, 33.06], [3.31, 4.99, 30.83], [0.81, 4.57, 30.83], [2.31, 3.38, 43.23], [4.91, 3.75, 42.94], [-5.48, 8.89, 41.24], [3.35, 4.85, 40.35], [4.92, 3.75, 38.26], [2.32, 3.38, 38.23], [-5.48, 8.89, 36.12], [3.36, 4.85, 35.35], [-3.93, 7.79, 33.78], [4.91, 3.71, 32.95], [-2.83, 9.18, 30.87], [-5.57, 8.88, 30.76], [-3.93, 7.79, 43.23], [-1.32, 8.16, 42.94], [-2.36, 6.69, 41.24], [-2.88, 9.26, 40.35], [-1.32, 8.16, 38.26], [-3.92, 7.79, 38.23], [-2.36, 6.69, 36.12], [-2.88, 9.26, 35.35], [-0.77, 5.57, 33.79], [-1.31, 8.13, 33.04], [0.31, 7.04, 31.09], [-2.45, 6.68, 30.68], [-2.89, 2.65, 43.23], [-0.29, 3.01, 42.94], [-1.32, 1.54, 41.24], [-1.84, 4.11, 40.35], [-0.28, 3.01, 38.26], [-2.88, 2.64, 38.23], [-1.32, 1.54, 36.12], [-1.84, 4.11, 35.35], [0.23, 0.45, 33.77], [-0.26, 3.02, 32.94], [1.27, 1.91, 30.75], [-1.42, 1.54, 30.78], [0.23, 0.44, 43.23], [-6.52, 7.43, 42.94], [-7.56, 5.95, 41.24], [1.27, 1.91, 40.35], [-6.52, 7.42, 38.26], [0.24, 0.44, 38.23], [-7.56, 5.95, 36.12], [1.28, 1.91, 35.35], [-6.01, 4.85, 33.78], [-6.54, 7.4, 33.04], [-4.97, 6.32, 31.1], [-7.63, 5.99, 30.77], [-6.01, 4.85, 43.23], [-3.4, 5.22, 42.94], [-4.44, 3.75, 41.24], [-4.96, 6.32, 40.35], [-3.4, 5.22, 38.26], [-6.0, 4.85, 38.23], [-4.44, 3.75, 36.12], [-4.96, 6.32, 35.35], [-2.86, 2.65, 33.77], [-3.37, 5.22, 33.04], [-1.94, 4.05, 30.86], [-4.49, 3.73, 30.99], [4.39, 6.32, 43.23], [6.99, 6.69, 42.94], [5.95, 5.22, 41.24], [5.43, 7.79, 40.35], [7.0, 6.69, 38.26], [4.4, 6.32, 38.23], [5.96, 5.22, 36.12], [5.44, 7.79, 35.35], [-1.86, 10.72, 33.77], [6.99, 6.69, 33.09], [-0.93, 12.26, 30.96], [5.79, 5.42, 30.96], [-1.85, 10.73, 43.23], [0.75, 11.1, 42.94], [-0.28, 9.63, 41.24], [-0.8, 12.2, 40.35], [0.76, 11.1, 38.26], [-1.84, 10.73, 38.23], [-0.28, 9.63, 36.12], [-0.8, 12.2, 35.35], [1.28, 8.53, 33.77], [0.73, 11.1, 32.99], [2.31, 10.03, 30.9], [-0.2, 9.47, 30.88], [1.27, 8.53, 43.23], [3.87, 8.9, 42.94], [2.83, 7.42, 41.24], [2.31, 10.0, 40.35], [3.88, 8.89, 38.26], [1.28, 8.53, 38.23], [2.84, 7.42, 36.12], [2.32, 10.0, 35.35], [4.41, 6.31, 33.78], [3.89, 8.91, 33.09], [5.48, 7.87, 30.97], [2.77, 7.56, 30.76]], "largest_force_eV_per_A": 0.059}, "notes_on_the_results": {"warnings": ["Alone, the slab of ErAuSn has states deep in its gap, as a face that isn't fully reconstructed does. Its bare levels, the dipole and the work may therefore be far from a real surface's, and so may the line-up where the crystals hardly bond.", "r²SCAN all but closes ErAuSn's gap, so its edges are less sure.", "The Fermi level has reached r²SCAN's own conduction band, whose carriers hold it back, so the barriers are less sure. The edges are read just behind the relaxed atoms.", "A negative barrier's size isn't reliable, since the edges were corrected after the charge had settled, and the k-mesh misses the band's extremum. It means that there is little or no barrier, and that the other is about the gap."]}, "run_times": ["structure search with the learned potential PET-MAD and D3 (228 atoms): 318 s on 16 vCPUs (AMD EPYC).", "r²SCAN+rVV10 potentials and edges of a bulk crystal in our DFT code (3 atoms): 11 s on 16 vCPUs (AMD EPYC).", "HSE06 band edges of a bulk crystal in our DFT code (3 atoms): 78 s on 16 vCPUs (Intel Xeon).", "r²SCAN+rVV10 relaxation of a slab in our DFT code, 7 runs (108 to 228 atoms): 28 to 1,789 s each on 16 vCPUs (AMD EPYC, Intel Xeon).", "r²SCAN+rVV10 single point of a slab in our DFT code, 4 runs (120 to 228 atoms): 340 to 852 s each on 60 vCPUs (AMD EPYC, Intel Xeon).", "r²SCAN+rVV10 single point of a slab in our DFT code, 3 runs (108 atoms): 70 to 197 s each on 16 vCPUs (Intel Xeon)."]}